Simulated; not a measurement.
{"material": "Pnma GeS(001) on C2/c LiTa₃O₈(110)", "family": "junctions of semiconductors and insulators", "design": {"substrate": "LiTa3O8", "film": "GeS", "fit": 1}, "method": "One abrupt interface between two stoichiometric slabs in vacuum, at 0 K, with the film strained to the substrate. Indices are on the axes of each space group's standard setting. Each crystal was relaxed beforehand in r²SCAN+rVV10 in VASP. The learned potential PET-MAD ranked its faces and endings, and with D3 chose the arrangement, and but for magnetic metals and some other magnets set the film's thinning and inner displacements and each slab's far face, which DFT holds as they are. r²SCAN+rVV10 in our DFT code (PAW, 480 eV, dipole correction) relaxed up to 6 Å on each side of the interface, and the same atoms of each slab alone, for up to three pairs of endings. The values are those of the pair with the highest work of separation less the cost of its two cuts, which is the potential's less what the bare slabs gain in DFT. Band edges are those of the unstrained bulk crystals in HSE06, plus any spin–orbit shift from r²SCAN in VASP, lined up by the atoms' potentials in each slab's middle, and followed to the interface along any field there.", "check_against_measurements": {"summary": "The valence offsets were compared with published measurements on 103 pairs, whatever face was measured, and the conduction offsets on 40, many of them derived from measured gaps. They were 0.91 and 0.93 eV off (root mean square). Half of the valence offsets were within 0.38 eV, but 19 missed by over 1 eV, and the worst by 3.9 eV. Sorted afterwards, those with a face that is said to be made neutral by a partly filled plane, or with a warning of a field, did no better than predicting no change, and those with a gap of over 6 eV were about 1.2 eV off. The work and the dipole are unchecked. About a fifth of the library was added after this comparison: most of its magnets, ordered alloys and semimetals, every crystal of over 24 atoms, and those with Pr, Nd or a noble gas.", "properties": {"valence offset": {"bar": "missed, with a mean error in a change of 0.92 eV, against a bar of 0.35 and 1.76 for predicting no change", "least_change_taken_as_resolved": "0.95 eV"}, "conduction offset": {"bar": "missed, with a mean error in a change of 0.70 eV, against a bar of 0.35 and 1.42 for predicting no change", "least_change_taken_as_resolved": "0.95 eV"}}}, "warnings": ["Nothing tests how far the two crystals would react in time, or whether this interface could be grown. Other faces, endings or oxygen contents can give very different values."], "caution": "Some of these results are doubtful; see the notes after them.", "substrate": {"formula": "LiTa3O8", "space_group": "C2/c", "lattice_lengths_A": [9.385, 11.5, 5.027], "face": "(110)", "cells_in_the_ending": 1, "outer_planes_before_relaxing": "Li, O at 0.6 Å, O at 1.8 Å, TaO at 2.4 Å (the cut goes through a plane of O₂, and leaves it partly filled, with O)", "on_the_relaxed_bare_face": "each element's outermost atom lies at a depth of 0.0 Å for Li, 0.2 Å for O and 1.8 Å for Ta", "hse06_gap_eV": 4.91, "r2scan_rvv10_gap_without_spin_orbit_coupling_eV": 3.9, "spin_orbit_coupling_included": true, "bare_ionisation_energy_eV": 7.35, "bare_electron_affinity_eV": 2.45}, "film": {"formula": "GeS", "space_group": "Pnma", "lattice_lengths_A": [10.519, 3.602, 4.409], "face": "(001)", "cells_in_the_ending": 1, "outer_planes_before_relaxing": "Ge, S₂ at 1.6 Å, Ge at 2.2 Å", "on_the_relaxed_bare_face": "each element's outermost atom lies at a depth of 0.0 Å for Ge and 1.3 Å for S", "note": "The lattice lengths are the unstrained crystal's, and the bare levels the strained film's.", "hse06_gap_eV": 1.69, "r2scan_rvv10_gap_without_spin_orbit_coupling_eV": 1.3, "spin_orbit_coupling_included": true, "bare_ionisation_energy_eV": 5.12, "bare_electron_affinity_eV": 3.43}, "fit": "2 cells of GeS(001) on 2 of LiTa₃O₈(110), with [010] along [1-10], in 74.6 Å² and 224 atoms; the film is strained by +3.0% and −4.4% in the plane and −0.6% along its normal", "values": {"valence_offset_eV": 3.24, "conduction_offset_eV": 0.02, "work_of_separation_J_per_m2": 0.31, "shortest_distance_across_A": 2.1, "interface_dipole_eV": 1.0, "alignment": "between types I and II, as the two conduction edges are nearly level"}, "standard_errors": {"work_of_separation_J_per_m2": 0.03, "valence_offset_eV": 0.66, "conduction_offset_eV": 0.66, "interface_dipole_eV": 0.65, "shortest_distance_across_A": 0.18}, "definitions": {"valence_offset_eV": "The film's valence edge less the substrate's.", "conduction_offset_eV": "The film's conduction edge less the substrate's.", "work_of_separation_J_per_m2": "The energy to part the interface into two relaxed slabs, with the film still strained.", "shortest_distance_across_A": "The shortest distance between an atom of the substrate and one of the film.", "interface_dipole_eV": "How far joining raises the film's levels against the substrate's, from where a common vacuum level puts them.", "standard_errors": "Rough allowances for tied endings, a field in a slab, charge in r²SCAN's bands or a semimetal's gap on the k-mesh. They aren't statistical, and leave out the method's own error."}, "search": ["the learned potential PET-MAD, with D3's dispersion, relaxed 32 placings of 2 pairs of endings, and has a work of separation of 0.41 J/m² for this one", "LiTa₃O₈ ends, before relaxing and in one cell of its face, in Li, O at 0.6 Å, O at 1.8 Å, TaO at 2.4 Å (the cut goes through a plane of O₂, and leaves it partly filled, with O)", "GeS ends, before relaxing and in one cell of its face, in Ge, S₂ at 1.6 Å, Ge at 2.2 Å"], "other_endings": ["in the same DFT with LiTa₃O₈ ending in O, O at 1.3 Å, LiTaO at 1.8 Å, O at 2.1 Å (the cut goes through a plane of O₂, and leaves it partly filled, with O), which ranks 0.07 J/m² behind: valence offset +4.55 eV, conduction offset +1.34 eV, dipole −0.31 eV and work of separation 0.24 J/m², with a bare ionisation energy of 9.98 eV for LiTa₃O₈ and Ge–O nearest across (its joined cell's furthest atom, of Ge, moved 0.86 Å; less sure, for charge in r²SCAN's own bands)", "another pair of endings ties with the first, in this ranking or in the potential's alone, so its values could have come first"], "bonding": "shortest distance across 2.10 Å (Ge–O, the film's atom first); contacts within 1.17 times their covalent radii and 0.7 Å of both atoms' shortest: Ge–O 1.3 per nm² at 2.10 Å, S–Li 2.7 per nm² at 2.45–2.64 Å", "structure": {"cell_A": [[-0.063, 7.421, 0.0], [-10.054, 0.0, 0.0], [0.0, 0.0, 60.48]], "symbols": "Li O O Ta O O O O Ta Ta O O O O Ta Ta O O O O Li Ta O O O O Ta Li O O O O Ta Ta O O O O Ta Ta O O O O Li Ta O O O O Ta Li O O O O Ta Ta O O O O Ta Ta O O O O Ta O O Li Li O O Ta O O O O Ta Ta O O O O Ta Ta O O O O Li Ta O O O O Ta Li O O O O Ta Ta O O O O Ta Ta O O O O Li Ta O O O O Ta Li O O O O Ta Ta O O O O Ta Ta O O O O Ta O O Li Ge S S Ge Ge S S Ge Ge S S Ge Ge S S Ge Ge S S Ge Ge S S Ge Ge S S Ge Ge S S Ge Ge S S Ge Ge S S Ge Ge S S Ge Ge S S Ge Ge S S Ge Ge S S Ge Ge S S Ge Ge S S Ge Ge S S Ge Ge S S Ge Ge S S Ge Ge S S Ge", "substrate_atoms": 144, "positions_from_the_learned_potential_A": [[-2.0, 1.61, 6.9], [-3.34, 0.33, 6.81], [-0.6, 1.61, 8.1], [-4.03, 0.58, 8.42], [-3.05, 2.33, 8.65], [-5.13, 6.4, 8.83], [-2.42, 0.04, 9.59], [-1.06, 4.04, 9.6], [-1.53, 2.25, 9.75], [-1.47, 5.88, 10.03], [-4.92, 1.31, 10.6], [-3.18, 5.13, 10.69], [-2.41, 2.24, 11.47], [-0.63, 6.09, 11.68], [-3.99, 1.48, 12.3], [-3.98, 5.06, 12.41], [-4.74, 3.37, 12.47], [-3.15, 7.17, 12.54], [-0.56, 0.89, 13.29], [-2.39, 4.85, 13.36], [-1.45, 3.03, 13.62], [-1.49, 6.64, 13.65], [-4.9, 5.74, 14.09], [-3.2, 1.99, 14.18], [-2.21, 6.89, 15.36], [-0.51, 3.14, 15.46], [-3.91, 2.25, 15.89], [-3.96, 5.86, 15.92], [-3.02, 4.03, 16.18], [-4.79, 0.57, 16.25], [-2.25, 1.71, 16.99], [-0.68, 5.51, 17.05], [-1.4, 3.79, 17.15], [-1.45, 7.39, 17.17], [-4.76, 2.82, 17.89], [-3.07, 6.61, 17.95], [-2.27, 3.77, 18.86], [-0.52, 0.14, 18.92], [-3.9, 2.99, 19.64], [-3.94, 6.59, 19.67], [-4.66, 4.86, 19.76], [-3.03, 1.24, 19.82], [-0.49, 2.38, 20.56], [-2.32, 6.34, 20.63], [-1.38, 4.52, 20.89], [-1.37, 0.71, 20.92], [-4.84, 7.23, 21.36], [-3.13, 3.48, 21.45], [-2.08, 0.96, 22.63], [-0.44, 4.63, 22.73], [-3.85, 3.74, 23.16], [-3.9, 7.35, 23.19], [-2.96, 5.52, 23.45], [-4.72, 2.06, 23.52], [-2.19, 3.21, 24.27], [-0.59, 7.01, 24.35], [-1.36, 5.31, 24.4], [-1.3, 1.46, 24.47], [-4.72, 4.28, 25.13], [-2.88, 0.7, 25.32], [-2.15, 5.24, 26.13], [-0.37, 1.65, 26.23], [-3.86, 4.5, 26.76], [-3.78, 0.7, 27.04], [-4.33, 6.33, 27.17], [-2.87, 2.87, 27.15], [-0.25, 3.92, 27.95], [-2.18, 0.56, 28.05], [-1.23, 2.26, 28.18], [-4.63, 1.37, 28.72], [-1.91, 2.65, 29.9], [-3.52, 1.62, 30.23], [-7.02, 1.61, 6.9], [-8.36, 0.33, 6.81], [-5.62, 1.61, 8.1], [-9.05, 0.58, 8.42], [-8.08, 2.33, 8.65], [-0.1, 6.4, 8.83], [-7.44, 0.04, 9.59], [-6.08, 4.04, 9.6], [-6.55, 2.25, 9.75], [-6.5, 5.88, 10.03], [-9.95, 1.31, 10.6], [-8.21, 5.13, 10.69], [-7.44, 2.24, 11.47], [-5.66, 6.09, 11.68], [-9.02, 1.48, 12.3], [-9.0, 5.06, 12.41], [-9.77, 3.37, 12.47], [-8.18, 7.17, 12.54], [-5.58, 0.89, 13.29], [-7.41, 4.85, 13.36], [-6.47, 3.03, 13.62], [-6.52, 6.64, 13.65], [-9.93, 5.74, 14.09], [-8.22, 1.99, 14.18], [-7.24, 6.89, 15.36], [-5.53, 3.14, 15.46], [-8.94, 2.25, 15.89], [-8.99, 5.86, 15.92], [-8.05, 4.03, 16.18], [-9.81, 0.57, 16.25], [-7.27, 1.71, 16.99], [-5.71, 5.51, 17.05], [-6.43, 3.79, 17.15], [-6.47, 7.39, 17.17], [-9.79, 2.82, 17.89], [-8.1, 6.61, 17.95], [-7.3, 3.77, 18.86], [-5.55, 0.14, 18.92], [-8.92, 2.99, 19.64], [-8.97, 6.59, 19.67], [-9.69, 4.86, 19.76], [-8.06, 1.24, 19.82], [-5.52, 2.38, 20.56], [-7.35, 6.34, 20.63], [-6.41, 4.52, 20.89], [-6.39, 0.71, 20.92], [-9.86, 7.23, 21.36], [-8.16, 3.48, 21.45], [-7.11, 0.96, 22.63], [-5.47, 4.63, 22.73], [-8.88, 3.74, 23.16], [-8.92, 7.35, 23.19], [-7.98, 5.52, 23.45], [-9.75, 2.06, 23.52], [-7.22, 3.21, 24.28], [-5.62, 7.01, 24.34], [-6.39, 5.32, 24.39], [-6.32, 1.48, 24.48], [-9.73, 4.29, 25.14], [-7.91, 0.7, 25.32], [-7.19, 5.24, 26.11], [-5.39, 1.65, 26.2], [-8.88, 4.49, 26.78], [-8.72, 0.68, 27.07], [-9.3, 6.32, 27.27], [-7.88, 2.9, 27.23], [-5.2, 3.95, 27.99], [-7.16, 0.6, 28.07], [-6.25, 2.36, 28.37], [-9.67, 1.37, 28.69], [-6.93, 2.69, 29.98], [-8.59, 1.92, 30.12], [-5.92, 4.1, 53.67], [-4.91, 2.25, 52.45], [-7.93, 4.1, 52.34], [-2.49, 2.26, 51.88], [-7.52, 2.25, 50.78], [-2.85, 4.11, 50.34], [-9.85, 2.24, 50.13], [-5.19, 4.1, 49.6], [-0.12, 4.09, 48.57], [-4.81, 2.24, 48.05], [-7.85, 4.1, 47.87], [-2.49, 2.24, 47.34], [-7.51, 2.24, 46.31], [-2.82, 4.1, 45.78], [-9.85, 2.24, 45.68], [-5.16, 4.1, 45.15], [-0.14, 4.1, 44.11], [-4.83, 2.25, 43.59], [-7.85, 4.1, 43.49], [-2.49, 2.24, 42.96], [-7.51, 2.24, 41.93], [-2.82, 4.1, 41.4], [-9.85, 2.24, 41.29], [-5.16, 4.1, 40.77], [-0.14, 4.1, 39.73], [-4.83, 2.25, 39.21], [-7.85, 4.1, 39.11], [-2.49, 2.24, 38.58], [-7.51, 2.24, 37.54], [-2.83, 4.09, 37.02], [-9.82, 2.25, 36.91], [-5.16, 4.06, 36.33], [-0.11, 4.05, 35.31], [-4.77, 2.2, 34.8], [-7.84, 4.12, 34.62], [-2.44, 2.19, 34.05], [-7.43, 2.3, 33.09], [-3.0, 4.0, 32.54], [-9.85, 2.2, 32.2], [-1.08, 4.01, 31.03], [-5.89, 0.39, 53.67], [-4.94, 5.96, 52.45], [-7.9, 0.38, 52.34], [-2.53, 5.97, 51.88], [-7.55, 5.96, 50.78], [-2.82, 0.4, 50.34], [-9.88, 5.95, 50.13], [-5.16, 0.38, 49.6], [-0.09, 0.38, 48.57], [-4.84, 5.95, 48.05], [-7.82, 0.39, 47.87], [-2.52, 5.95, 47.34], [-7.55, 5.95, 46.31], [-2.79, 0.39, 45.78], [-9.89, 5.95, 45.68], [-5.13, 0.39, 45.15], [-0.11, 0.39, 44.11], [-4.86, 5.96, 43.59], [-7.82, 0.39, 43.49], [-2.52, 5.95, 42.96], [-7.55, 5.95, 41.93], [-2.79, 0.39, 41.4], [-9.89, 5.95, 41.29], [-5.13, 0.39, 40.77], [-0.11, 0.39, 39.73], [-4.86, 5.96, 39.21], [-7.82, 0.39, 39.11], [-2.52, 5.95, 38.58], [-7.55, 5.95, 37.54], [-2.77, 0.37, 37.02], [-9.87, 5.94, 36.82], [-5.1, 0.36, 36.36], [-0.06, 0.34, 35.2], [-4.89, 5.93, 34.79], [-7.77, 0.48, 34.7], [-2.59, 5.86, 34.09], [-7.6, 6.06, 33.09], [-2.88, 0.35, 32.5], [-9.95, 6.06, 32.92], [-0.74, 0.09, 31.32]], "relaxed_positions_A": [[-2.0, 1.61, 6.9], [-3.34, 0.33, 6.81], [-0.6, 1.61, 8.1], [-4.03, 0.58, 8.42], [-3.05, 2.33, 8.65], [-5.13, 6.4, 8.83], [-2.42, 0.04, 9.59], [-1.06, 4.04, 9.6], [-1.53, 2.25, 9.75], [-1.47, 5.88, 10.03], [-4.92, 1.31, 10.6], [-3.18, 5.13, 10.69], [-2.41, 2.24, 11.47], [-0.63, 6.09, 11.68], [-3.99, 1.48, 12.3], [-3.98, 5.06, 12.41], [-4.74, 3.37, 12.47], [-3.15, 7.17, 12.54], [-0.56, 0.89, 13.29], [-2.39, 4.85, 13.36], [-1.45, 3.03, 13.62], [-1.49, 6.64, 13.65], [-4.9, 5.74, 14.09], [-3.2, 1.99, 14.18], [-2.21, 6.89, 15.36], [-0.51, 3.14, 15.46], [-3.91, 2.25, 15.89], [-3.96, 5.86, 15.92], [-3.02, 4.03, 16.18], [-4.79, 0.57, 16.25], [-2.25, 1.71, 16.99], [-0.68, 5.51, 17.05], [-1.4, 3.79, 17.15], [-1.45, 7.39, 17.17], [-4.76, 2.82, 17.89], [-3.07, 6.61, 17.95], [-2.27, 3.77, 18.86], [-0.52, 0.14, 18.92], [-3.9, 2.99, 19.64], [-3.94, 6.59, 19.67], [-4.66, 4.86, 19.76], [-3.03, 1.24, 19.82], [-0.49, 2.38, 20.56], [-2.32, 6.34, 20.63], [-1.38, 4.52, 20.89], [-1.37, 0.71, 20.92], [-4.84, 7.23, 21.36], [-3.13, 3.48, 21.45], [-2.08, 0.96, 22.63], [-0.44, 4.63, 22.73], [-3.85, 3.74, 23.16], [-3.9, 7.35, 23.19], [-2.96, 5.52, 23.45], [-4.72, 2.06, 23.52], [-2.18, 3.2, 24.27], [-0.6, 7.0, 24.35], [-1.37, 5.3, 24.41], [-1.3, 1.45, 24.5], [-4.71, 4.29, 25.14], [-2.89, 0.72, 25.33], [-2.16, 5.24, 26.12], [-0.38, 1.65, 26.22], [-3.88, 4.51, 26.78], [-3.77, 0.72, 27.06], [-4.33, 6.35, 27.19], [-2.88, 2.89, 27.17], [-0.26, 3.94, 27.95], [-2.16, 0.56, 28.02], [-1.25, 2.29, 28.25], [-4.63, 1.39, 28.74], [-1.94, 2.63, 29.93], [-3.58, 1.67, 30.32], [-7.02, 1.61, 6.9], [-8.36, 0.33, 6.81], [-5.62, 1.61, 8.1], [-9.05, 0.58, 8.42], [-8.08, 2.33, 8.65], [-0.1, 6.4, 8.83], [-7.44, 0.04, 9.59], [-6.08, 4.04, 9.6], [-6.55, 2.25, 9.75], [-6.5, 5.88, 10.03], [-9.95, 1.31, 10.6], [-8.21, 5.13, 10.69], [-7.44, 2.24, 11.47], [-5.66, 6.09, 11.68], [-9.02, 1.48, 12.3], [-9.0, 5.06, 12.41], [-9.77, 3.37, 12.47], [-8.18, 7.17, 12.54], [-5.58, 0.89, 13.29], [-7.41, 4.85, 13.36], [-6.47, 3.03, 13.62], [-6.52, 6.64, 13.65], [-9.93, 5.74, 14.09], [-8.22, 1.99, 14.18], [-7.24, 6.89, 15.36], [-5.53, 3.14, 15.46], [-8.94, 2.25, 15.89], [-8.99, 5.86, 15.92], [-8.05, 4.03, 16.18], [-9.81, 0.57, 16.25], [-7.27, 1.71, 16.99], [-5.71, 5.51, 17.05], [-6.43, 3.79, 17.15], [-6.47, 7.39, 17.17], [-9.79, 2.82, 17.89], [-8.1, 6.61, 17.95], [-7.3, 3.77, 18.86], [-5.55, 0.14, 18.92], [-8.92, 2.99, 19.64], [-8.97, 6.59, 19.67], [-9.69, 4.86, 19.76], [-8.06, 1.24, 19.82], [-5.52, 2.38, 20.56], [-7.35, 6.34, 20.63], [-6.41, 4.52, 20.89], [-6.39, 0.71, 20.92], [-9.86, 7.23, 21.36], [-8.16, 3.48, 21.45], [-7.11, 0.96, 22.63], [-5.47, 4.63, 22.73], [-8.88, 3.74, 23.16], [-8.92, 7.35, 23.19], [-7.98, 5.52, 23.45], [-9.75, 2.06, 23.52], [-7.21, 3.2, 24.27], [-5.63, 7.0, 24.35], [-6.39, 5.3, 24.41], [-6.32, 1.46, 24.5], [-9.72, 4.3, 25.15], [-7.92, 0.73, 25.33], [-7.19, 5.25, 26.12], [-5.4, 1.66, 26.2], [-8.9, 4.51, 26.8], [-8.74, 0.7, 27.08], [-9.32, 6.34, 27.25], [-7.89, 2.92, 27.23], [-5.24, 3.96, 27.97], [-7.16, 0.6, 28.04], [-6.27, 2.36, 28.38], [-9.66, 1.4, 28.71], [-6.95, 2.69, 29.98], [-8.61, 1.94, 30.21], [-5.95, 4.12, 53.66], [-4.93, 2.27, 52.43], [-7.96, 4.11, 52.32], [-2.52, 2.27, 51.87], [-7.55, 2.26, 50.77], [-2.87, 4.12, 50.33], [-9.87, 2.25, 50.12], [-5.21, 4.11, 49.59], [-0.15, 4.1, 48.55], [-4.84, 2.26, 48.03], [-7.88, 4.11, 47.86], [-2.51, 2.25, 47.33], [-7.54, 2.25, 46.29], [-2.85, 4.11, 45.77], [-9.88, 2.26, 45.66], [-5.19, 4.11, 45.14], [-0.16, 4.11, 44.1], [-4.85, 2.26, 43.58], [-7.88, 4.11, 43.48], [-2.51, 2.25, 42.95], [-7.54, 2.25, 41.91], [-2.85, 4.11, 41.39], [-9.88, 2.26, 41.28], [-5.19, 4.11, 40.76], [-0.16, 4.11, 39.72], [-4.85, 2.26, 39.2], [-7.88, 4.11, 39.09], [-2.51, 2.25, 38.56], [-7.54, 2.25, 37.53], [-2.85, 4.1, 37.0], [-9.87, 2.26, 36.91], [-5.2, 4.11, 36.38], [-0.16, 4.09, 35.33], [-4.86, 2.24, 34.81], [-7.84, 4.15, 34.71], [-2.54, 2.23, 34.11], [-7.33, 2.29, 33.26], [-3.03, 4.04, 32.54], [-9.87, 2.2, 32.31], [-1.03, 4.04, 31.2], [-5.91, 0.41, 53.66], [-4.96, 5.98, 52.43], [-7.93, 0.4, 52.32], [-2.55, 5.99, 51.87], [-7.58, 5.97, 50.77], [-2.84, 0.41, 50.33], [-9.91, 5.96, 50.12], [-5.18, 0.4, 49.59], [-0.12, 0.39, 48.55], [-4.87, 5.97, 48.03], [-7.85, 0.4, 47.86], [-2.54, 5.96, 47.33], [-7.57, 5.96, 46.29], [-2.81, 0.4, 45.77], [-9.91, 5.97, 45.66], [-5.15, 0.4, 45.14], [-0.13, 0.4, 44.1], [-4.88, 5.97, 43.58], [-7.85, 0.4, 43.48], [-2.54, 5.96, 42.95], [-7.57, 5.96, 41.91], [-2.81, 0.4, 41.39], [-9.91, 5.97, 41.28], [-5.15, 0.4, 40.76], [-0.13, 0.4, 39.72], [-4.88, 5.97, 39.2], [-7.85, 0.4, 39.09], [-2.54, 5.96, 38.56], [-7.57, 5.96, 37.53], [-2.81, 0.4, 37.0], [-9.92, 5.96, 36.86], [-5.15, 0.37, 36.39], [-0.13, 0.39, 35.29], [-4.93, 5.94, 34.79], [-7.8, 0.46, 34.78], [-2.63, 5.89, 34.13], [-7.65, 6.05, 33.14], [-2.92, 0.38, 32.53], [-10.02, 6.0, 32.94], [-0.78, 0.13, 31.39]], "largest_force_eV_per_A": 0.065}, "notes_on_the_results": {"warnings": ["LiTa₃O₈'s bare levels, and so the dipole, are those of its partly filled plane, and may be far from a real surface's. So may the line-up, where the crystals hardly bond."]}, "run_times": ["structure search with the learned potential PET-MAD and D3 (224 atoms): 503 s on 16 vCPUs (Intel Xeon).", "r²SCAN+rVV10 potentials and edges of a bulk crystal in our DFT code, 2 runs (8 to 24 atoms): 6 to 10 s each on 16 vCPUs (AMD EPYC, Intel Xeon).", "HSE06 band edges of a bulk crystal in our DFT code (24 atoms): 12 s on 60 vCPUs (AMD EPYC).", "HSE06 band edges of a bulk crystal in our DFT code (8 atoms): 6 s on 16 vCPUs (AMD EPYC).", "r²SCAN+rVV10 relaxation of a slab in our DFT code, 5 runs (80 to 224 atoms): 68 to 994 s each on 16 vCPUs (AMD EPYC, Intel Xeon).", "r²SCAN+rVV10 single point of a slab in our DFT code, 5 runs (80 to 224 atoms): 49 to 386 s each on 16 vCPUs (AMD EPYC)."]}